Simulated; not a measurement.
{"series": "Rh in conducting carbides, between the sites", "what_changes": "the host", "about": "These values are gathered from the members' own records, and the series may have further members that aren't given here. A pair of members is compared in the methods that have both. The methods disagree on it if two put it in opposite orders, each by more than any stated margin, and it's otherwise too close to tell if one is within that margin. Signs are counted likewise. A percentage is null where the mean size is within the margin. Agreement between methods doesn't show that they're right.", "quantities": [{"quantity": "the solution energy from the guest's element, in eV", "methods_and_checks": [{"for": ["TiC", "Ti₂AlC", "Ti₃SiC₂", "V₂AlC", "ZrC", "NbC", "Mo₂C", "hexagonal MoC", "HfC", "TaC", "Ta₂AlC", "Ta₂C", "WC", "W₂C"], "about": "Calculated in the DFT code at 0 K, at r²SCAN's structures, which began from a learned potential's search. The other methods are single points. These solution energies haven't been checked against measurements."}, {"for": ["VC"], "about": "The other methods are single points. These solution energies haven't been checked against measurements."}], "members": [{"member": "TiC", "note": "In its lowest form the guest has taken a host atom's site, and pushed that atom out.", "r²SCAN": 6.89, "PBEsol": 6.78, "RPBE": 6.48, "optB86b-vdW": 6.85}, {"member": "Ti₂AlC", "r²SCAN": -0.27, "PBEsol": -0.1, "RPBE": -0.15, "optB86b-vdW": -0.16}, {"member": "Ti₃SiC₂", "r²SCAN": -0.06, "PBEsol": 0.23, "RPBE": 0.1, "optB86b-vdW": 0.29}, {"member": "VC"}, {"member": "V₂AlC", "r²SCAN": 2.07, "PBEsol": 2.17, "RPBE": 1.92, "optB86b-vdW": 2.03}, {"member": "ZrC", "note": "In its lowest form the guest has taken a host atom's site, and pushed that atom out.", "r²SCAN": 6.33, "PBEsol": 6.25, "RPBE": 6.08, "optB86b-vdW": 6.37}, {"member": "NbC", "note": "Its own record lists a doubt.", "r²SCAN": 6.91, "PBEsol": 6.88, "RPBE": 6.75, "optB86b-vdW": 6.94}, {"member": "Mo₂C", "r²SCAN": 4.85, "PBEsol": 4.99, "RPBE": 4.86, "optB86b-vdW": 4.81}, {"member": "hexagonal MoC", "note": "In its lowest form the guest has taken a host atom's site, and pushed that atom out.", "r²SCAN": 8.95, "PBEsol": 8.88, "RPBE": 8.67, "optB86b-vdW": 8.86}, {"member": "HfC", "note": "In its lowest form the guest has taken a host atom's site, and pushed that atom out.", "r²SCAN": 7.43, "PBEsol": 7.24, "RPBE": 7.04, "optB86b-vdW": 7.33}, {"member": "TaC", "r²SCAN": 8.11, "PBEsol": 8.36, "RPBE": 7.99, "optB86b-vdW": 8.23}, {"member": "Ta₂AlC", "r²SCAN": 0.21, "PBEsol": 0.33, "RPBE": 0.28, "optB86b-vdW": 0.3}, {"member": "Ta₂C", "r²SCAN": 5.25, "PBEsol": 4.92, "RPBE": 4.93, "optB86b-vdW": 4.91}, {"member": "WC", "r²SCAN": 10.68, "PBEsol": 10.66, "RPBE": 10.29, "optB86b-vdW": 10.54}, {"member": "W₂C", "r²SCAN": 3.96, "PBEsol": 4.02, "RPBE": 4.03, "optB86b-vdW": 3.83}]}, {"quantity": "the migration barrier as an interstitial, along the easiest direction, in eV", "methods_and_checks": [{"for": ["TiC", "Ti₂AlC", "Ti₃SiC₂", "V₂AlC", "ZrC", "NbC", "Mo₂C", "hexagonal MoC", "HfC", "TaC", "Ta₂AlC", "Ta₂C", "WC", "W₂C"], "about": "Calculated in the DFT code at 0 K, at r²SCAN's structures, which began from a learned potential's search. The other methods are single points. Interstitials' barriers in compounds haven't been checked against measurements."}, {"for": ["VC"], "about": "The other methods are single points. Interstitials' barriers in compounds haven't been checked against measurements."}], "members": [{"member": "TiC", "note": "In its lowest form the guest has taken a host atom's site, and pushed that atom out.", "r²SCAN": 1.75, "PBEsol": 1.82, "RPBE": 1.68, "optB86b-vdW": 1.69}, {"member": "Ti₂AlC", "r²SCAN": 0.5, "PBEsol": 0.53, "RPBE": 0.47, "optB86b-vdW": 0.51}, {"member": "Ti₃SiC₂", "r²SCAN": 0.4, "PBEsol": 0.39, "RPBE": 0.35, "optB86b-vdW": 0.37}, {"member": "VC"}, {"member": "V₂AlC", "r²SCAN": 0.26, "PBEsol": 0.25, "RPBE": 0.24, "optB86b-vdW": 0.23}, {"member": "ZrC", "note": "In its lowest form the guest has taken a host atom's site, and pushed that atom out.", "r²SCAN": 1.4, "PBEsol": 1.6, "RPBE": 1.46, "optB86b-vdW": 1.45}, {"member": "NbC", "note": "Its own record lists a doubt.", "r²SCAN": 1.69, "PBEsol": 2.05, "RPBE": 1.76, "optB86b-vdW": 1.83}, {"member": "Mo₂C", "r²SCAN": 1.01, "PBEsol": 1.09, "RPBE": 0.97, "optB86b-vdW": 1.05}, {"member": "hexagonal MoC", "note": "In its lowest form the guest has taken a host atom's site, and pushed that atom out.", "r²SCAN": 1.04, "PBEsol": 1.06, "RPBE": 0.98, "optB86b-vdW": 1.0}, {"member": "HfC", "note": "In its lowest form the guest has taken a host atom's site, and pushed that atom out.", "r²SCAN": 1.51, "PBEsol": 1.72, "RPBE": 1.54, "optB86b-vdW": 1.56}, {"member": "TaC", "r²SCAN": 1.72, "PBEsol": 1.68, "RPBE": 1.63, "optB86b-vdW": 1.63}, {"member": "Ta₂AlC", "r²SCAN": 0.6, "PBEsol": 0.59, "RPBE": 0.54, "optB86b-vdW": 0.56}, {"member": "Ta₂C", "r²SCAN": 3.32, "PBEsol": 3.5, "RPBE": 3.3, "optB86b-vdW": 3.39}, {"member": "WC", "r²SCAN": 1.25, "PBEsol": 0.92, "RPBE": 1.11, "optB86b-vdW": 1.05}, {"member": "W₂C", "r²SCAN": 1.54, "PBEsol": 1.5, "RPBE": 1.43, "optB86b-vdW": 1.49}]}]}